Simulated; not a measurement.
{"formula": "MgMnSb", "space_group": "Pnma", "property": "magnetic ground state among collinear orders", "method": {"name": "r²SCAN", "program": "dft", "known_error": "On metals of V to Ni other than oxides and halides in our tests, it told rightly whether a magnet has a net moment or is an antiferromagnet in 82 of 96, made strong magnets' net moments 14% too large on average, and gave moments to 13 of 22 that have no magnetic order. Its competing phases and elements may have used any of our builds. Put on one zero, their energies agreed within 0.13 meV per atom in nine of ten, but about one magnetic run in fifty ended in another state."}, "notes": ["The moments are spins alone, and a site's is that within a sphere whose radius is about 0.4 of its atom's shortest bond.", "The values with spin–orbit coupling rest on a further run, with no atom moved and the spins started along c. All the others leave it out.", "Plain r²SCAN's moments in the antiferromagnetic metals that we tested were about right where the measured ones are large, but 1 to 2 μB too high where those are about 2 μB or less. Plain r²SCAN also gives moments, small or large, to many metals that have no magnetic order.", "r²SCAN's large moments on Mn made several metals' volumes over 5% too large in our tests."], "caution": "Some of these results are doubtful; see the notes after them.", "structure": {"cell": {"a": 7.547, "b": 4.299, "c": 7.773}, "sites": [["Mg", "4c", 0.0234, 0.25, 0.1938], ["Mn", "4c", 0.1118, 0.25, 0.5583], ["Sb", "4c", 0.2421, 0.25, 0.8878]], "relaxed_in": "r²SCAN", "starting_structure": "a guess, made by putting other elements into a known structure and scaling its cell"}, "values": {"magnetic_order": "antiferromagnetic", "kind_of_order_is_decided_in_this_method": true, "net_moment_μB_per_formula_unit": 0.0, "site_moments_μB": {"Mg": [0.07, -0.07], "Mn": [3.82, -3.82]}, "with_spin_orbit": {"sizes_of_spin_moments_μB": {"Mn": 3.82}}, "without_it_on_the_same_k_points": {"sizes_of_spin_moments_μB": {"Mn": 3.82}}, "list_of_orders": [{"order": "the ground state's order (spins opposed in none of the Mn–Mn pairs at 2.85 Å, all at 4.80 Å and all at 6.28 Å)", "energy_meV_per_magnetic_atom": -74}, {"order": "spins opposed in none of the Mn–Mn pairs at 2.85 Å, half at 4.80 Å and half at 6.28 Å", "energy_meV_per_magnetic_atom": -25}, {"order": "parallel spins", "energy_meV_per_magnetic_atom": 0}, {"order": "spins opposed in half of the Mn–Mn pairs at 2.85 Å, all at 4.80 Å and none at 6.28 Å", "energy_meV_per_magnetic_atom": 44}, {"order": "spins opposed in all of the Mn–Mn pairs at 2.85 Å, none at 4.80 Å and none at 6.28 Å", "energy_meV_per_magnetic_atom": 77}]}, "ground_state": {"method": "r²SCAN", "program": "dft", "energy_above_hull_meV_per_atom": 62}, "notes_on_the_results": {"notes": ["By their coarse meshes of k-points, the list's energies can be several meV off.", "Spins are parallel out to 4.30 Å, and opposed in all of the Mn–Mn pairs at 4.81 Å and in all at 4.91 Å. The spins form (100) layers 1.7 to 2.1 Å apart, two up and two down.", "This is the lowest state found from 17 collinear starts. The list's distances and energies, per Mn, are from rougher runs with fewer k-points, on the structure relaxed from parallel spins. With the two compared states relaxed and with the full k-points, this state lies 89 meV per Mn below parallel spins. The list leaves out further states, from +53 up."]}}